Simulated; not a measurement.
{"formula": "Sr5SbP2", "space_group": "I4/mcm", "property": "magnetic ground state among collinear orders", "method": {"name": "r²SCAN+rVV10", "program": "dft", "known_error": "On insulators without a U in our tests, it told rightly whether a magnet has a net moment or is an antiferromagnet in 124 of 135, missed measured ordered moments by 0.4 μB on average, and gave an order to 9 of 22 that really have none. Its competing phases and elements may have used any of our builds. Put on one zero, their energies agreed within 0.13 meV per atom in nine of ten, but about one magnetic run in fifty ended in another state."}, "notes": ["The moments are spins alone, and a site's is that within a sphere whose radius is about 0.4 of its atom's shortest bond.", "A label such as Sr2 counts that element's sites, in the structure's order.", "The values leave out spin–orbit coupling."], "caution": "Some of these results are doubtful; see the notes after them.", "structure": {"cell": {"a": 8.409, "c": 14.448}, "sites": [["Sr", "4c", 0, 0, 0], ["Sr", "16l", 0.1516, 0.6516, 0.1326], ["Sb", "4a", 0, 0, 0.25], ["P", "8h", 0.3428, 0.8428, 0]], "relaxed_in": "r²SCAN+rVV10", "starting_structure": "a guess, made by putting other elements into another crystal's structure, and relaxing or resizing it with learned potentials"}, "values": {"magnetic_order": "antiferromagnetic", "kind_of_order_is_decided_in_this_method": true, "net_moment_μB_per_formula_unit": 0.0, "site_moments_μB": {"Sr2": [0.04, -0.04, 0.03, -0.03], "P": [0.01, -0.01, 0.0]}, "list_of_orders": [{"order": "the ground state's order (spins opposed in none of the Sr2–Sr2 pairs at 3.83 Å and half at 4.12 Å)", "energy_meV_per_magnetic_atom": -4.8}, {"order": "spins opposed in half of the Sr2–Sr2 pairs at 3.83 Å and half at 4.12 Å", "energy_meV_per_magnetic_atom": -3.4}, {"order": "spins opposed in all of the Sr2–Sr2 pairs at 3.83 Å and none at 4.12 Å", "energy_meV_per_magnetic_atom": -3.0}, {"order": "spins opposed in all of the Sr2–Sr2 pairs at 3.83 Å and all at 4.12 Å", "energy_meV_per_magnetic_atom": -1.9}, {"order": "parallel spins", "energy_meV_per_magnetic_atom": 0}]}, "ground_state": {"method": "r²SCAN+rVV10", "program": "dft", "energy_above_hull_meV_per_atom": 0}, "notes_on_the_results": {"notes": ["By their coarse meshes of k-points, the list's energies can be several meV off.", "Spins are parallel out to 3.83 Å, and opposed in half of the Sr2–Sr2 pairs at 4.12 Å and in none at 4.24 Å. Each spin is spread over several atoms or lies between them. The spin density's absolute value adds up to 0.91 μB per formula unit, and the moments within atomic spheres, without their signs, to 0.15. The state that counts as parallel spins has a net moment of 1.00 μB per formula unit.", "This is the lowest state found from 18 collinear starts. The list's distances and energies, per magnetic atom, are from rougher runs with fewer k-points, on the structure relaxed from parallel spins. With the full k-points, and relaxed only where that promised a gain, this state lies 4.8 meV per magnetic atom below parallel spins. Relaxing this order promised next to no gain, so its structure is the one to which the parallel start relaxed. Most of the moment lies outside the spheres of the atoms that count as magnetic, so these energies aren't couplings between those atoms' spins. The list leaves out the starts that lost their opposed spins, or that were compared only on other k-points, and some higher states. The atoms that count as magnetic here are 4/5 of the Sr."]}}